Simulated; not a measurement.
{"property": "local vibrational modes of a defect", "host": "wurtzite GaN", "formula": "GaN", "defect": "an interstitial N", "symbol": "N_i", "charge": "0", "space_group_of_the_host": "P6_3mc", "series": ["Local modes of an interstitial atom in wurtzite GaN", "Local modes of N_i in wurtzite GaN, by charge", "Local modes of N_i(0) across hosts"], "method": "Every value is calculated by DFT, and not measured, in the plane-wave PAW program VASP 6.6.1, and is in the meta-GGA r²SCAN unless it's under another method's name. The cell has 72 sites, on the lattice of r²SCAN in our DFT code, with one mean-value k-point, a cutoff of 500 eV and the PAW files Ga_d_GW and N_GW_new. Each run began with a rough one in PBEsol. The form and spin that it starts from were the lowest at this charge in HSE06, in a search of many sites, shapes and spins in our DFT code, on an earlier build, in which this charge is stable for some Fermi levels. That leaves out states whose carrier spreads into the host's bands. Such a search misses a lower form in about 4% of cases. r²SCAN relaxed that start, and moved the light atom (N#1) by ±0.02 Å along three axes. The other force constants began as the perfect supercell's in r²SCAN, with guessed springs for new bonds. Those that a local mode needs were then calculated, by further moves along it, until at least 95% of it lay along calculated moves. That analysis is by our own code. To compare methods, the screened hybrid HSE06 and the GGAs PBEsol and RPBE were each set to relax the defect in that cell, and to move it there along the highest of those modes, up to three (only the highest of a degenerate set), allowing for a small change in their shape. All keep that one lattice. Each method's own would change its values. There is no dispersion term, spin–orbit coupling, temperature or zero-point expansion of the lattice.", "lab_check": "For modes of heavier atoms, r²SCAN passed a check against 45 measured lines in semiconductors, with none in an oxide. It found no mode for one. Its harmonic values of the rest were 2.0% off on average and 9% at worst, and its changes between defects in one host were 8% off, with the right sign in 269 of the 270 that were over 3%. HSE06 was about 2% off, and PBEsol and RPBE 3 to 4% too low. Over both H and heavier atoms, 45 isotope shifts were 4.6% off. Most of the measured lines were read in abstracts, reviews and tables, and no mode in a gap of the host's bands was among them.", "known_error": "In 95 defects in oxides, nitrides and other crystals with wide gaps, a cell of about twice this size changed local modes by 0.5% on average and 2.6% at most, but for one that relaxed otherwise. A 2×2×2 k-mesh changed those of about 120 defects by 0.2% on average and 3% at most. Harder PAW files at 950 eV changed 115 defects' modes by 0.5% on average and 7% at most. Moving every atom changed three defects' by at most 0.2%. A mode near a band's edge can count as local in one cell and not in another, and one can be missed if it's weakly localised, above all in a gap, or if it lies mostly on a displaced neighbour. Under 1,000 cm⁻¹ HSE06's values, which come from its forces, are now and then rough. ", "definitions": "A local mode here lies outside the perfect crystal's phonon bands (over 1% above their top, or in a gap and 2.5% clear of them), and has at least 30% of its kinetic energy on the light atoms and their neighbours. The defect's other atoms may have modes of their own, which are given apart, and only where they were calculated and lie over 2% above the bands. The point group is that of the atoms within about 3 Å of the defect, to 0.05 Å. Modes that it makes degenerate are given as one, at their mean, since the cell's shape and its k-points can split them, and can lower the point group too. Wavenumbers are harmonic unless they're called anharmonic, and are for each element's commonest isotope. Whether a mode shows in infrared absorption or Raman scattering isn't calculated. A light atom's force constants and own wavenumbers are with every other atom held, along its three principal axes, and aren't lines of a spectrum. Its quartiles are those of the wavenumbers among which its kinetic energy along that axis is shared once all atoms move. Inside the host's bands these are rough, since they rest mostly on the perfect crystal's force constants, and are no sharp lines. A small v is a vacancy.", "structure_in_r²SCAN": {"shape": "One N lies 0.76 Å from a 4-fold site of N, with 1 N at 1.35 Å and 2 Ga at 1.89 Å. Of the host's other atoms, these have drawn apart: Ga–N from 1.95 to 2.64 Å and Ga–N from 1.95 to 2.63 Å.", "point_group": "Cs", "atoms_Å": {"N#1": "0.000 0.000 0.000", "N#2": "0.800 -0.471 -0.982", "Ga#3": "0.264 1.873 0.106", "Ga#4": "-1.496 -1.158 0.107", "Ga#5": "0.400 -0.233 -2.822"}, "largest_force_left_eV/Å": 0.009}, "electrons_in_r²SCAN": {"net_spin_μB": 1, "moments_in_the_atoms'_spheres_μB": {"N#1": 0.16, "N#2": 0.46, "Ga#3": 0.05, "Ga#4": 0.05}, "least_gap_within_one_spin_at_the_k_point_eV": 0.94, "energies_of_other_net_spins_above_it_unrelaxed_eV": {"3 μB": 2.53}}, "top_of_the_host's_phonon_bands_in_r²SCAN": "742 cm⁻¹, from the force constants of a perfect cell of 156 sites. Those lack the long-range field of the longest longitudinal optical waves, which may lie higher, or in a gap. Without that field a gap among the optical bands can also close, and a mode in it then isn't listed.", "local_modes": [{"r²SCAN_wavenumber_cm⁻¹": 1258, "degeneracy": 1, "lies": "70% above the host's phonon bands", "motion": "It mainly stretches N#2–N#1.", "shares_of_its_kinetic_energy": {"N#2": 0.51, "N#1": 0.48}, "moves_for_a_longest_of_1": {"N#1": "-0.60 0.36 0.67", "N#2": "0.60 -0.35 -0.72"}, "changes_of_bonds_with_those_moves": {"N#1–N#2": 1.97, "N#1–Ga#3": -0.31, "N#1–Ga#4": -0.3}, "direction_of_N#1's_move": "47° from the c axis", "isotopes_in_r²SCAN": [{"change": "¹⁵N in place of ¹⁴N at N#1", "wavenumber_cm⁻¹": 1238, "shift_cm⁻¹": -20.2}, {"change": "¹⁵N in place of ¹⁴N at N#2", "wavenumber_cm⁻¹": 1237, "shift_cm⁻¹": -21.6}], "by_method_cm⁻¹": {"r²SCAN": 1258, "HSE06": 1323, "PBEsol": 1256, "RPBE": 1245}, "methods'_range_as_%_of_their_mean": 6.1}, {"r²SCAN_wavenumber_cm⁻¹": 794, "degeneracy": 1, "lies": "7% above the host's phonon bands", "motion": "It's mostly a motion of other atoms, with under a tenth of its kinetic energy on N#1.", "shares_of_its_kinetic_energy": {"N#2": 0.87, "Ga#5": 0.03}, "moves_for_a_longest_of_1": {"N#1": "0.05 -0.04 0.03", "N#2": "-0.61 0.36 -0.71", "Ga#5": "0.02 -0.01 0.07"}, "isotopes_in_r²SCAN": [{"change": "¹⁵N in place of ¹⁴N at N#2", "wavenumber_cm⁻¹": 771, "shift_cm⁻¹": -23.0}], "by_method_cm⁻¹": {"r²SCAN": 794, "HSE06": 791, "PBEsol": 774, "RPBE": 777}, "methods'_range_as_%_of_their_mean": 2.5}, {"r²SCAN_wavenumber_cm⁻¹": 448, "degeneracy": 1, "lies": "in the gap between the host's phonon bands, from 342 to 538 cm⁻¹", "shares_of_its_kinetic_energy": {"N#1": 0.43, "N#2": 0.27, "Ga#3": 0.06, "Ga#4": 0.06, "Ga#5": 0.05}, "moves_for_a_longest_of_1": {"N#1": "0.85 -0.49 -0.17", "N#2": "0.51 -0.30 -0.52", "Ga#3": "-0.01 0.17 0.04", "Ga#4": "-0.15 -0.07 0.04", "Ga#5": "0.00 0.00 0.15"}, "changes_of_bonds_with_those_moves": {"N#1–Ga#3": 0.54, "N#1–Ga#4": 0.55}, "direction_of_N#1's_move": "80° from the c axis", "isotopes_in_r²SCAN": [{"change": "¹⁵N in place of ¹⁴N at N#1", "wavenumber_cm⁻¹": 442, "shift_cm⁻¹": -6.6}, {"change": "¹⁵N in place of ¹⁴N at N#2", "wavenumber_cm⁻¹": 444, "shift_cm⁻¹": -4.2}], "by_method_cm⁻¹": {"r²SCAN": 448, "HSE06": 447, "PBEsol": 438, "RPBE": 437}, "methods'_range_as_%_of_their_mean": 2.5}, {"r²SCAN_wavenumber_cm⁻¹": 358, "degeneracy": 1, "lies": "in the gap between the host's phonon bands, from 342 to 538 cm⁻¹", "shares_of_its_kinetic_energy": {"N#1": 0.32, "Ga#5": 0.13, "Ga#4": 0.07, "Ga#3": 0.05, "N#2": 0.04}, "moves_for_a_longest_of_1": {"N#1": "0.35 -0.20 0.91", "N#2": "-0.08 0.24 0.21", "Ga#3": "0.02 0.17 -0.08", "Ga#4": "-0.13 -0.14 -0.10", "Ga#5": "0.02 -0.06 -0.28"}, "changes_of_bonds_with_those_moves": {"N#1–Ga#3": 0.26, "N#1–Ga#4": 0.28}, "direction_of_N#1's_move": "24° from the c axis", "isotopes_in_r²SCAN": [{"change": "¹⁵N in place of ¹⁴N at N#1", "wavenumber_cm⁻¹": 355, "shift_cm⁻¹": -3.0}]}], "light_atoms_in_r²SCAN": [{"atom": "N#1", "neighbours_Å": {"N#2": 1.351, "Ga#3": 1.894, "Ga#4": 1.895}, "principal_axes": [{"axis": "-0.64 0.38 0.67", "force_constant_eV/Å²": 43.9, "own_wavenumber_cm⁻¹": 923, "quartiles_cm⁻¹": [450, 670, 1260]}, {"axis": "-0.51 -0.86 0.01", "force_constant_eV/Å²": 23.5, "own_wavenumber_cm⁻¹": 675, "quartiles_cm⁻¹": [620, 750, 750]}, {"axis": "0.58 -0.34 0.74", "force_constant_eV/Å²": 6.8, "own_wavenumber_cm⁻¹": 363, "quartiles_cm⁻¹": [310, 350, 360]}]}], "bonds_by_method_Å": {"N#1–N#2": {"r²SCAN": 1.351, "HSE06": 1.341, "PBEsol": 1.348, "RPBE": 1.355}}, "host_crystal": {"primitive_cell_Å": ["3.1839 0.0000 0.0000", "-1.5920 2.7574 0.0000", "0.0000 0.0000 5.1846"], "supercell_matrices": {"72 sites": [[-2, 1, 1], [2, -1, 1], [3, 3, 1]]}}, "run_times": ["r²SCAN relaxation, force constants and local modes, in VASP, in the small cell (73 atoms): 9,304 s on 16 vCPUs (Intel Xeon).", "HSE06 relaxation and displacements, in VASP, in the small cell (73 atoms): 7,365 s on 32 vCPUs (AMD EPYC).", "PBEsol relaxation and displacements, in VASP, in the small cell (73 atoms): 1,636 s on 16 vCPUs (AMD EPYC).", "RPBE relaxation and displacements, in VASP, in the small cell (73 atoms): 1,125 s on 16 vCPUs (AMD EPYC).", "r²SCAN single point at another spin, in VASP, in the small cell (73 atoms): 168 s on 16 vCPUs (AMD EPYC)."]}